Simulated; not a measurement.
{"material": "Pm-3m Pd₃Sn(111) on P2₁ Te₂O₅(001)", "family": "metals on semiconductors and insulators", "design": {"substrate": "Te2O5", "film": "Pd3Sn", "fit": 1}, "method": "One abrupt interface between two stoichiometric slabs in vacuum, at 0 K, with the film strained to the substrate. Indices are on the axes of each space group's standard setting. Each crystal was relaxed beforehand in r²SCAN+rVV10 in VASP. The learned potential PET-MAD ranked its faces and endings, and with D3 chose the arrangement, and but for magnetic metals and some other magnets set the film's thinning and inner displacements and each slab's far face, which DFT holds as they are. r²SCAN+rVV10 in our DFT code (PAW, 480 eV, dipole correction) relaxed up to 6 Å on each side of the interface, and the same atoms of each slab alone, for up to three pairs of endings. The values are those of the pair with the highest work of separation less the cost of its two cuts, which is the potential's less what the bare slabs gain in DFT. Band edges are those of the unstrained bulk crystals in HSE06, plus any spin–orbit shift from r²SCAN in VASP, lined up by the atoms' potentials in each slab's middle, and followed to the interface along any field there.", "check_against_measurements": {"summary": "The barriers were compared with published measurements on 249 pairs, whatever face was measured and with a pair's two barriers related by its measured gap, and were 0.45 eV off for electrons and 0.53 for holes (root mean square), with the largest misses on wide gaps. Their differences between two substrates under one metal beat predicting none, though for electrons only narrowly without the gaps of over 5 eV, but those between two metals on one substrate didn't: they were 0.44 eV off against 0.38, though 70% of those measured at 0.2 eV or more had the right sign. The works were compared with those of 62 pairs, mostly from liquid drops on ceramics or glass and then raised by 28% (the median by which the solid metals' calculated surface energies exceed their liquids' measured surface tensions), and were 0.76 J/m² too high on average, most of all on nitrides, SiC and diamond, and their differences were worse than predicting none (1.04 against 0.54 J/m²). The dipole is unchecked. Where two metals' barriers were calculated to differ by 0.65 eV or more, the measured difference was typically a third of that, so a ranking of metals is the calculation's, and may not hold in real contacts. The 25 electron barriers that were calculated at 0.6 eV or less, with 1.5 eV or more for holes, were 0.5 eV too low on average. About a fifth of the library was added after this comparison: most of its magnets, ordered alloys and semimetals, every crystal of over 24 atoms, and those with Pr, Nd or a noble gas. Eleven electron barriers with those metals, seven of them Cr's, were then 0.77 eV off, or 0.43 without Cr on BN, which was 2.2 eV too low. Three more were stopped unfinished.", "properties": {"electron barrier": {"bar": "missed, with an error in a change of substrate of 0.63 eV, against a bar of 0.40 and 1.31 for predicting no change", "least_change_taken_as_resolved": "0.65 eV"}, "hole barrier": {"bar": "missed, with an error in a change of substrate of 0.80 eV, against a bar of 0.40 and 1.71 for predicting no change", "least_change_taken_as_resolved": "0.8 eV"}}, "failed": {"a barrier's change between two metals on one substrate": "an error of 0.44 eV, against a bar of 0.40 and 0.38 for predicting no change", "work of separation": "an error in a change of 1.04 J/m², against a bar of 0.45 and 0.54 for predicting no change"}}, "known_limit": "Against measurements of liquid metals on crystals with a gap, this method's works of separation did worse than predicting no change. They are those of ideal, clean faces, and can be many times the measured ones, above all on diamond, SiC and nitrides.", "warnings": ["Nothing tests how far the two crystals would react in time, or whether this interface could be grown. Other faces, endings or oxygen contents can give very different values."], "caution": "Some of these results are doubtful; see the notes after them.", "substrate": {"formula": "Te2O5", "space_group": "P2_1", "lattice_lengths_A": [5.371, 4.681, 7.903], "face": "(001)", "cells_in_the_ending": 1, "outer_planes_before_relaxing": "O, Te at 0.8 Å, O₂ at 2.1 Å, O₂ at 3.0 Å (the cut goes through a plane of O₂, and leaves it partly filled, with O)", "on_the_relaxed_bare_face": "each element's outermost atom lies at a depth of 0.0 Å for O and 0.8 Å for Te", "hse06_gap_eV": 3.33, "r2scan_rvv10_gap_without_spin_orbit_coupling_eV": 2.56, "spin_orbit_coupling_included": true, "bare_ionisation_energy_eV": 8.28, "bare_electron_affinity_eV": 4.95}, "film": {"formula": "Pd3Sn", "space_group": "Pm-3m", "lattice_lengths_A": [3.993, 3.993, 3.993], "face": "(111)", "cells_in_the_ending": 1, "outer_planes_before_relaxing": "Pd₃Sn, Pd₃Sn at 2.3 Å", "on_the_relaxed_bare_face": "each element's outermost atom lies at a depth of 0.0 Å for Sn and 0.1 Å for Pd", "note": "The lattice lengths are the unstrained crystal's, and the bare levels the strained film's.", "bare_work_function_eV": 4.9}, "fit": "2 cells of Pd₃Sn(111) on 2 of Te₂O₅(001), with [10-1] along [100], in 50.3 Å² and 124 atoms; the film is strained by −4.3% and −4.9% in the plane and +3.9% along its normal", "values": {"electron_barrier_eV": 0.65, "hole_barrier_eV": 2.69, "work_of_separation_J_per_m2": 0.83, "shortest_distance_across_A": 2.13, "interface_dipole_eV": -0.7}, "standard_errors": {}, "definitions": {"electron_barrier_eV": "The substrate's conduction edge less the Fermi level.", "hole_barrier_eV": "The Fermi level less the substrate's valence edge.", "work_of_separation_J_per_m2": "The energy to part the interface into two relaxed slabs, with the film still strained.", "shortest_distance_across_A": "The shortest distance between an atom of the substrate and one of the film.", "interface_dipole_eV": "How far joining raises the film's levels against the substrate's, from where a common vacuum level puts them."}, "search": ["the learned potential PET-MAD, with D3's dispersion, relaxed 32 placings, and has a work of separation of 1.00 J/m² for this one", "Te₂O₅ ends, before relaxing and in one cell of its face, in O, Te at 0.8 Å, O₂ at 2.1 Å, O₂ at 3.0 Å (the cut goes through a plane of O₂, and leaves it partly filled, with O)", "Pd₃Sn ends, before relaxing and in one cell of its face, in Pd₃Sn, Pd₃Sn at 2.3 Å"], "other_endings": [], "bonding": "shortest distance across 2.13 Å (Sn–O, the film's atom first); contacts within 1.17 times their covalent radii and 0.7 Å of both atoms' shortest: Sn–O 2.0 per nm² at 2.13 Å, Pd–O 2.0 per nm² at 2.18 Å, Pd–Te 8.0 per nm² at 2.72–2.96 Å", "structure": {"cell_A": [[0.0, 5.371, 0.0], [-9.362, 0.0, 0.0], [0.0, 0.0, 48.0]], "symbols": "O Te O O O O Te Te O O O O Te O O Te O O O O Te Te O O O O Te O O Te O O O O Te Te O O O O Te O O Te O O O O Te Te O O O O Te O O Te O O O O Te Te O O O O Te O O Te O O O O Te Te O O O O Te O Pd Pd Pd Sn Pd Pd Pd Sn Pd Pd Pd Sn Pd Pd Pd Sn Pd Pd Pd Sn Pd Pd Pd Sn Pd Pd Pd Sn Pd Pd Pd Sn Pd Pd Pd Sn Pd Pd Pd Sn", "substrate_atoms": 84, "positions_from_the_learned_potential_A": [[-2.92, 0.84, 6.76], [-4.41, 1.3, 7.65], [-3.73, 2.68, 8.88], [-4.26, 5.3, 9.03], [-1.68, 1.24, 9.85], [-1.61, 3.91, 9.89], [-2.85, 2.62, 10.56], [-0.53, 5.28, 10.71], [-3.95, 3.98, 11.38], [-4.0, 1.3, 11.41], [-1.89, 2.54, 12.22], [-1.36, 5.24, 12.4], [-2.33, 1.25, 13.58], [-0.69, 1.57, 14.42], [-3.03, 2.97, 14.52], [-4.67, 3.29, 15.35], [-3.7, 4.67, 16.53], [-4.24, 2.01, 16.72], [-1.62, 3.3, 17.52], [-1.63, 0.62, 17.55], [-2.85, 4.66, 18.18], [-0.5, 1.94, 18.38], [-3.97, 0.62, 19.01], [-3.96, 3.31, 19.05], [-1.9, 4.59, 19.85], [-1.36, 1.94, 20.03], [-2.33, 3.32, 21.21], [-0.69, 3.63, 22.05], [-3.03, 5.04, 22.14], [-4.67, 5.35, 22.98], [-3.74, 1.37, 24.21], [-4.24, 4.08, 24.37], [-1.64, 0.01, 25.21], [-1.68, 2.7, 25.22], [-2.89, 1.35, 25.88], [-0.51, 4.01, 26.02], [-4.02, 2.67, 26.73], [-3.97, 5.35, 26.76], [-1.93, 1.38, 27.57], [-1.45, 3.96, 27.72], [-2.01, 5.37, 28.9], [-0.25, 0.47, 29.43], [-7.6, 0.84, 6.76], [-9.09, 1.3, 7.65], [-8.41, 2.68, 8.88], [-8.94, 5.3, 9.03], [-6.36, 1.24, 9.85], [-6.29, 3.91, 9.89], [-7.53, 2.62, 10.56], [-5.21, 5.28, 10.71], [-8.63, 3.98, 11.38], [-8.69, 1.3, 11.41], [-6.57, 2.54, 12.22], [-6.04, 5.24, 12.4], [-7.01, 1.25, 13.58], [-5.37, 1.57, 14.42], [-7.71, 2.97, 14.52], [-9.35, 3.29, 15.35], [-8.38, 4.67, 16.53], [-8.92, 2.01, 16.72], [-6.3, 3.3, 17.52], [-6.31, 0.62, 17.55], [-7.53, 4.66, 18.18], [-5.19, 1.94, 18.38], [-8.65, 0.62, 19.01], [-8.64, 3.31, 19.05], [-6.58, 4.59, 19.85], [-6.04, 1.94, 20.03], [-7.01, 3.32, 21.21], [-5.37, 3.63, 22.05], [-7.71, 5.04, 22.14], [-9.35, 5.35, 22.98], [-8.42, 1.36, 24.23], [-8.92, 4.07, 24.36], [-6.32, 0.01, 25.24], [-6.37, 2.71, 25.25], [-7.58, 1.35, 25.9], [-5.2, 4.01, 26.04], [-8.72, 2.67, 26.74], [-8.67, 5.35, 26.77], [-6.6, 1.4, 27.59], [-6.08, 3.99, 27.76], [-6.56, 0.06, 28.99], [-4.81, 0.51, 29.49], [-3.83, 1.63, 41.02], [-1.48, 0.29, 41.02], [-3.83, 4.31, 41.02], [-1.49, 2.97, 41.24], [-2.27, 4.31, 38.7], [-4.62, 0.29, 38.7], [-2.27, 1.64, 38.7], [-4.61, 2.97, 38.71], [-0.72, 1.63, 36.33], [-3.06, 2.97, 36.33], [-0.72, 4.31, 36.33], [-3.06, 0.29, 36.33], [-3.84, 1.62, 33.97], [-1.48, 0.28, 33.93], [-3.84, 4.31, 33.94], [-1.5, 2.97, 33.95], [-2.29, 4.31, 31.55], [-4.62, 0.28, 31.6], [-2.3, 1.64, 31.6], [-4.62, 2.96, 31.55], [-8.51, 4.31, 41.02], [-6.17, 2.97, 41.02], [-8.51, 1.63, 41.02], [-6.17, 0.29, 41.24], [-6.95, 1.62, 38.7], [-9.3, 2.97, 38.7], [-6.95, 4.32, 38.7], [-9.29, 0.29, 38.71], [-5.4, 4.31, 36.33], [-7.74, 0.29, 36.33], [-5.4, 1.63, 36.33], [-7.74, 2.97, 36.33], [-8.49, 4.32, 33.98], [-6.16, 2.97, 33.95], [-8.51, 1.63, 33.99], [-6.18, 0.28, 33.93], [-6.99, 1.61, 31.58], [-9.32, 2.98, 31.67], [-6.97, 4.27, 31.52], [-9.3, 0.3, 31.49]], "relaxed_positions_A": [[-2.92, 0.84, 6.76], [-4.41, 1.3, 7.65], [-3.73, 2.68, 8.88], [-4.26, 5.3, 9.03], [-1.68, 1.24, 9.85], [-1.61, 3.91, 9.89], [-2.85, 2.62, 10.56], [-0.53, 5.28, 10.71], [-3.95, 3.98, 11.38], [-4.0, 1.3, 11.41], [-1.89, 2.54, 12.22], [-1.36, 5.24, 12.4], [-2.33, 1.25, 13.58], [-0.69, 1.57, 14.42], [-3.03, 2.97, 14.52], [-4.67, 3.29, 15.35], [-3.7, 4.67, 16.53], [-4.24, 2.01, 16.72], [-1.62, 3.3, 17.52], [-1.63, 0.62, 17.55], [-2.85, 4.66, 18.18], [-0.5, 1.94, 18.38], [-3.97, 0.62, 19.01], [-3.96, 3.31, 19.05], [-1.9, 4.59, 19.85], [-1.36, 1.94, 20.03], [-2.33, 3.32, 21.21], [-0.69, 3.63, 22.05], [-3.03, 5.04, 22.14], [-4.67, 5.35, 22.98], [-3.73, 1.35, 24.2], [-4.27, 4.06, 24.34], [-1.63, 0.02, 25.17], [-1.71, 2.71, 25.19], [-2.88, 1.34, 25.86], [-0.53, 4.01, 26.0], [-4.04, 2.65, 26.68], [-3.98, 5.34, 26.71], [-1.92, 1.38, 27.52], [-1.47, 4.01, 27.65], [-1.97, 5.41, 28.94], [-0.16, 0.37, 29.35], [-7.6, 0.84, 6.76], [-9.09, 1.3, 7.65], [-8.41, 2.68, 8.88], [-8.94, 5.3, 9.03], [-6.36, 1.24, 9.85], [-6.29, 3.91, 9.89], [-7.53, 2.62, 10.56], [-5.21, 5.28, 10.71], [-8.63, 3.98, 11.38], [-8.69, 1.3, 11.41], [-6.57, 2.54, 12.22], [-6.04, 5.24, 12.4], [-7.01, 1.25, 13.58], [-5.37, 1.57, 14.42], [-7.71, 2.97, 14.52], [-9.35, 3.29, 15.35], [-8.38, 4.67, 16.53], [-8.92, 2.01, 16.72], [-6.3, 3.3, 17.52], [-6.31, 0.62, 17.55], [-7.53, 4.66, 18.18], [-5.19, 1.94, 18.38], [-8.65, 0.62, 19.01], [-8.64, 3.31, 19.05], [-6.58, 4.59, 19.85], [-6.04, 1.94, 20.03], [-7.01, 3.32, 21.21], [-5.37, 3.63, 22.05], [-7.71, 5.04, 22.14], [-9.35, 5.35, 22.98], [-8.4, 1.35, 24.2], [-8.95, 4.06, 24.34], [-6.31, 0.02, 25.21], [-6.39, 2.71, 25.23], [-7.58, 1.34, 25.88], [-5.2, 4.0, 26.01], [-8.74, 2.65, 26.68], [-8.66, 5.33, 26.7], [-6.64, 1.37, 27.57], [-6.08, 3.99, 27.7], [-6.57, 0.03, 28.97], [-4.85, 0.48, 29.44], [-3.81, 1.59, 40.97], [-1.47, 0.25, 40.97], [-3.81, 4.28, 40.96], [-1.47, 2.94, 41.18], [-2.26, 4.27, 38.64], [-4.61, 0.25, 38.64], [-2.26, 1.6, 38.64], [-4.6, 2.94, 38.66], [-0.71, 1.6, 36.27], [-3.05, 2.94, 36.27], [-0.71, 4.28, 36.27], [-3.05, 0.25, 36.27], [-3.79, 1.6, 33.88], [-1.45, 0.27, 33.84], [-3.8, 4.29, 33.89], [-1.46, 2.95, 33.9], [-2.28, 4.25, 31.45], [-4.63, 0.23, 31.59], [-2.29, 1.56, 31.41], [-4.59, 2.91, 31.48], [-8.5, 4.28, 40.97], [-6.15, 2.94, 40.97], [-8.5, 1.59, 40.96], [-6.15, 0.25, 41.18], [-6.94, 1.59, 38.64], [-9.29, 2.94, 38.64], [-6.94, 4.29, 38.64], [-9.28, 0.25, 38.66], [-5.39, 4.28, 36.27], [-7.73, 0.25, 36.27], [-5.39, 1.6, 36.27], [-7.73, 2.94, 36.27], [-8.46, 4.31, 33.87], [-6.13, 2.95, 33.82], [-8.47, 1.61, 33.92], [-6.14, 0.27, 33.92], [-6.99, 1.56, 31.47], [-9.32, 2.92, 31.58], [-6.96, 4.21, 31.38], [-9.29, 0.24, 31.46]], "largest_force_eV_per_A": 0.048}, "notes_on_the_results": {"warnings": ["Te₂O₅'s bare levels, and so the dipole, are those of its partly filled plane, and may be far from a real surface's. So may the line-up, where the crystals hardly bond."]}, "run_times": ["structure search with the learned potential PET-MAD and D3 (124 atoms): 457 s on 16 vCPUs (AMD EPYC).", "r²SCAN+rVV10 potentials and edges of a bulk crystal in our DFT code (14 atoms): 13 s on 16 vCPUs (AMD EPYC).", "HSE06 band edges of a bulk crystal in our DFT code (14 atoms): 17 s on 16 vCPUs (AMD EPYC).", "r²SCAN+rVV10 relaxation of a slab in our DFT code, 3 runs (40 to 124 atoms): 53 to 756 s each on 16 vCPUs (AMD EPYC).", "r²SCAN+rVV10 single point of a slab in our DFT code, 3 runs (40 to 124 atoms): 48 to 699 s each on 16 vCPUs (AMD EPYC, Intel Xeon)."]}